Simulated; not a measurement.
{"material": "Im-3m V(111) on P-3m1 SrZn₂P₂(0001)", "family": "metals on semiconductors and insulators", "design": {"substrate": "SrZn2P2", "film": "V", "fit": 1}, "method": "One abrupt interface between two stoichiometric slabs in vacuum, at 0 K, with the film strained to the substrate. Indices are on the axes of each space group's standard setting. Each crystal was relaxed beforehand in r²SCAN+rVV10 in VASP. The learned potential PET-MAD ranked its faces and endings, and with D3 chose the arrangement, and but for magnetic metals and some other magnets set the film's thinning and inner displacements and each slab's far face, which DFT holds as they are. r²SCAN+rVV10 in our DFT code (PAW, 480 eV, dipole correction) relaxed up to 6 Å on each side of the interface, and the same atoms of each slab alone, for up to three pairs of endings. The values are those of the pair with the highest work of separation less the cost of its two cuts, which is the potential's less what the bare slabs gain in DFT. Band edges are those of the unstrained bulk crystals in HSE06, plus any spin–orbit shift from r²SCAN in VASP, lined up by the atoms' potentials in each slab's middle, and followed to the interface along any field there.", "check_against_measurements": {"summary": "The barriers were compared with published measurements on 249 pairs, whatever face was measured and with a pair's two barriers related by its measured gap, and were 0.45 eV off for electrons and 0.53 for holes (root mean square), with the largest misses on wide gaps. Their differences between two substrates under one metal beat predicting none, though for electrons only narrowly without the gaps of over 5 eV, but those between two metals on one substrate didn't: they were 0.44 eV off against 0.38, though 70% of those measured at 0.2 eV or more had the right sign. The works were compared with those of 62 pairs, mostly from liquid drops on ceramics or glass and then raised by 28% (the median by which the solid metals' calculated surface energies exceed their liquids' measured surface tensions), and were 0.76 J/m² too high on average, most of all on nitrides, SiC and diamond, and their differences were worse than predicting none (1.04 against 0.54 J/m²). The dipole is unchecked. Where two metals' barriers were calculated to differ by 0.65 eV or more, the measured difference was typically a third of that, so a ranking of metals is the calculation's, and may not hold in real contacts. The 25 electron barriers that were calculated at 0.6 eV or less, with 1.5 eV or more for holes, were 0.5 eV too low on average. About a fifth of the library was added after this comparison: most of its magnets, ordered alloys and semimetals, every crystal of over 24 atoms, and those with Pr, Nd or a noble gas. Eleven electron barriers with those metals, seven of them Cr's, were then 0.77 eV off, or 0.43 without Cr on BN, which was 2.2 eV too low. Three more were stopped unfinished.", "properties": {"electron barrier": {"bar": "missed, with an error in a change of substrate of 0.63 eV, against a bar of 0.40 and 1.31 for predicting no change", "least_change_taken_as_resolved": "0.65 eV"}, "hole barrier": {"bar": "missed, with an error in a change of substrate of 0.80 eV, against a bar of 0.40 and 1.71 for predicting no change", "least_change_taken_as_resolved": "0.8 eV"}}, "failed": {"a barrier's change between two metals on one substrate": "an error of 0.44 eV, against a bar of 0.40 and 0.38 for predicting no change", "work of separation": "an error in a change of 1.04 J/m², against a bar of 0.45 and 0.54 for predicting no change"}}, "known_limit": "Against measurements of liquid metals on crystals with a gap, this method's works of separation did worse than predicting no change. They are those of ideal, clean faces, and can be many times the measured ones, above all on diamond, SiC and nitrides.", "warnings": ["V is taken to have no magnetic order, and so has no spin here, whether or not r²SCAN would give it a moment.", "Nothing tests how far the two crystals would react in time, or whether this interface could be grown. Other faces, endings or oxygen contents can give very different values."], "substrate": {"formula": "SrZn2P2", "space_group": "P-3m1", "lattice_lengths_A": [4.068, 4.068, 7.079], "face": "(0001)", "cells_in_the_ending": 1, "outer_planes_before_relaxing": "Zn, P at 0.7 Å, Sr at 2.6 Å", "on_the_relaxed_bare_face": "each element's outermost atom lies at a depth of 0.0 Å for Zn, 0.3 Å for P and 2.4 Å for Sr", "hse06_gap_eV": 1.45, "r2scan_rvv10_gap_without_spin_orbit_coupling_eV": 1.05, "spin_orbit_coupling_included": true, "bare_ionisation_energy_eV": 5.01, "bare_electron_affinity_eV": 3.56}, "film": {"formula": "V", "space_group": "Im-3m", "lattice_lengths_A": [2.979, 2.979, 2.979], "face": "(111)", "cells_in_the_ending": 1, "outer_planes_before_relaxing": "V, V at 0.9 Å, V at 1.7 Å, V at 2.6 Å", "note": "The lattice lengths are the unstrained crystal's, and the bare levels the strained film's.", "bare_work_function_eV": 3.67}, "fit": "1 cell of V(111) on 1 of SrZn₂P₂(0001), with [01-1] along [11-20], in 14.3 Å² and 34 atoms; the film is strained by −3.4% and −3.4% in the plane and +5.3% along its normal", "values": {"electron_barrier_eV": 0.31, "hole_barrier_eV": 1.13, "work_of_separation_J_per_m2": 3.47, "shortest_distance_across_A": 2.5, "interface_dipole_eV": -0.21}, "standard_errors": {}, "definitions": {"electron_barrier_eV": "The substrate's conduction edge less the Fermi level.", "hole_barrier_eV": "The Fermi level less the substrate's valence edge.", "work_of_separation_J_per_m2": "The energy to part the interface into two relaxed slabs, with the film still strained.", "shortest_distance_across_A": "The shortest distance between an atom of the substrate and one of the film.", "interface_dipole_eV": "How far joining raises the film's levels against the substrate's, from where a common vacuum level puts them."}, "search": ["the learned potential PET-MAD, with D3's dispersion, relaxed 32 placings, and has a work of separation of 3.77 J/m² for this one", "SrZn₂P₂ ends, before relaxing and in one cell of its face, in Zn, P at 0.7 Å, Sr at 2.6 Å"], "other_endings": [], "bonding": "shortest distance across 2.50 Å (V–P, the film's atom first); contacts within 1.17 times their covalent radii and 0.7 Å of both atoms' shortest: V–P 27.9 per nm² at 2.50–2.91 Å, V–Zn 48.8 per nm² at 2.53–2.94 Å", "structure": {"cell_A": [[4.068, 0.0, 0.0], [-2.034, 3.523, 0.0], [0.0, 0.0, 51.84]], "symbols": "Zn P Sr P Zn Zn P Sr P Zn Zn P Sr P Zn Zn P Sr P Zn V V V V V V V V V V V V V V", "substrate_atoms": 20, "positions_from_the_learned_potential_A": [[2.03, 1.18, 6.58], [-0.0, 2.35, 6.93], [4.07, 0.0, 9.0], [2.03, 1.17, 10.93], [-0.0, 2.35, 11.59], [2.03, 1.17, 13.44], [-0.0, 2.35, 14.1], [0.0, 0.0, 16.06], [2.03, 1.17, 18.01], [-0.0, 2.35, 18.67], [2.03, 1.17, 20.52], [-0.0, 2.35, 21.18], [0.0, 0.0, 23.13], [2.03, 1.17, 25.09], [-0.0, 2.35, 25.75], [2.03, 1.17, 27.6], [-0.0, 2.35, 28.28], [2.03, 3.52, 30.17], [2.03, 1.17, 32.2], [-0.0, 2.34, 33.02], [2.04, 1.16, 45.26], [-2.03, 3.52, 44.44], [0.0, 2.34, 43.78], [2.03, 1.17, 42.8], [2.03, 3.52, 41.89], [-0.0, 2.34, 40.99], [2.03, 1.17, 40.1], [2.03, 3.52, 39.19], [-0.0, 2.34, 38.32], [2.03, 1.16, 37.38], [2.03, 3.51, 36.45], [-0.0, 2.34, 35.62], [2.03, 1.16, 34.66], [2.03, 3.51, 33.88]], "relaxed_positions_A": [[2.03, 1.18, 6.58], [-0.0, 2.35, 6.93], [4.07, 0.0, 9.0], [2.03, 1.17, 10.93], [0.0, 2.35, 11.59], [2.03, 1.17, 13.44], [0.0, 2.35, 14.1], [0.0, 0.0, 16.06], [2.03, 1.17, 18.01], [0.0, 2.35, 18.67], [2.03, 1.17, 20.52], [0.0, 2.35, 21.18], [0.0, 0.0, 23.13], [2.03, 1.17, 25.09], [0.0, 2.35, 25.75], [2.03, 1.17, 27.6], [-0.0, 2.35, 28.26], [2.03, 3.52, 30.19], [2.03, 1.18, 32.19], [0.01, 2.34, 32.93], [2.03, 1.17, 45.27], [-2.03, 3.52, 44.45], [0.0, 2.35, 43.79], [2.03, 1.17, 42.81], [2.03, 3.52, 41.91], [-0.01, 2.35, 41.0], [2.03, 1.17, 40.11], [2.03, 3.52, 39.23], [-0.0, 2.34, 38.31], [2.04, 1.17, 37.36], [2.04, 3.52, 36.49], [0.0, 2.34, 35.59], [2.04, 1.16, 34.69], [2.04, 3.51, 33.89]], "largest_force_eV_per_A": 0.067}, "run_times": ["structure search with the learned potential PET-MAD and D3 (34 atoms): 77 s on 16 vCPUs (AMD EPYC).", "r²SCAN+rVV10 potentials and edges of a bulk crystal in our DFT code (5 atoms): 5 s on 16 vCPUs (AMD EPYC).", "HSE06 band edges of a bulk crystal in our DFT code (5 atoms): 10 s on 16 vCPUs (Intel Xeon).", "r²SCAN+rVV10 relaxation of a slab in our DFT code, 3 runs (14 to 34 atoms): 15 to 133 s each on 16 vCPUs (AMD EPYC).", "r²SCAN+rVV10 single point of a slab in our DFT code, 3 runs (14 to 34 atoms): 29 to 242 s each on 16 vCPUs (AMD EPYC, Intel Xeon)."]}